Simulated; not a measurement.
{"formula": "Ti4Ag3", "space_group": "I4/mmm", "property": "plasma frequency and Fermi velocity", "method": {"name": "r²SCAN", "program": "The DFT code and BoltzTraP2 26.3.1", "known_error": "In our tests on 28 metals, its plasma frequencies missed the measured ones by 13% in the median and were mostly too high, most of all in the magnets Fe and FeSn, at 1.7 and 2.6 times the measured."}, "notes": ["BoltzTraP2 interpolated the bands from 198 irreducible k-points. The sums over the Fermi surface are at 300 K, without spin–orbit coupling. The plasma frequency is Drude's, unscreened. All electrons are taken to have one mean free path λ, which isn't calculated. Correlations that make electrons heavier are left out."], "values": {"plasma_frequency_eV": 4.0, "rms_fermi_velocity_1e5_m_per_s": 4.55, "resistivity_times_mean_free_path_1e-16_ohm_m2": 15.7, "lowest_plasma_frequency_eV": 3.89, "highest_plasma_frequency_eV": 4.2, "resistivity_times_mean_free_path_along_best_axis_1e-16_ohm_m2": 13.1, "resistivity_times_mean_free_path_along_worst_axis_1e-16_ohm_m2": 17.5}, "structure": {"cell": {"a": 2.905, "c": 28.381}, "sites": [["Ti", "4e", 0, 0, 0.1399], ["Ti", "4e", 0, 0, 0.4265], ["Ag", "2a", 0, 0, 0], ["Ag", "4e", 0, 0, 0.2866]], "relaxed_in": "r²SCAN", "starting_structure": "a guess, made by putting other elements into another crystal's structure, and relaxing or resizing it with learned potentials"}, "ground_state": {"method": "r²SCAN", "program": "dft", "energy_above_hull_meV_per_atom": 1, "magnetic_order": "none"}, "notes_on_the_results": {"notes": ["The plasma frequency is 3.89 eV in the ab plane and 4.20 along c, with a root mean square of 4.00. On their own k-mesh, these sums have 0.50 states per eV and atom at the Fermi level.", "The resistivity times λ is 17.5 × 10⁻¹⁶ Ω m² in the ab plane and 13.1 along c, with a harmonic mean of 15.7."]}, "run_times": {"this_property": ["r²SCAN single point with band energies, 2 runs (7 atoms, 400 k-points): 13 s (bands at 80 k-points) and 18 s (bands at 198 k-points) on 4 vCPUs (AMD EPYC).", "r²SCAN single point with band energies (7 atoms, 400 k-points, bands at 320 k-points): 11 s on 16 vCPUs (AMD EPYC).", "BoltzTraP2, band interpolation and Boltzmann transport, 2 runs (7 atoms, 7 bands): 6 s (80 irreducible k-points) and 6 s (198 irreducible k-points) on 4 vCPUs (AMD EPYC).", "Together these used 5.8 vCPU-minutes."]}}